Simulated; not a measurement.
{"property": "nucleation of a metal on a surface: a small cluster, flat against heaped", "metal": "Ru", "atoms": 2, "substrate": "bare monoclinic HfO₂(-111)", "series": ["Ru clusters on bare monoclinic HfO₂(-111), by the number of atoms", "Clusters of 2 atoms on bare monoclinic HfO₂(-111), by the metal", "Clusters of 2 Ru atoms, by the substrate"], "slab": "The slab was cut from the bulk crystal, with 3 trilayers, of which the lowest is held. Its back is bare and relaxed. Its cell has 108 atoms.", "method": "Plane-wave PAW DFT, with a dipole correction, a 2×2 k-mesh and 0.03 eV of Gaussian smearing, from which the energies are extrapolated to none. r²SCAN+rVV10 (cutoff 570 eV) chose the structures. PBEsol (510 eV) and rev-vdW-DF2 (510 eV) relaxed those again wherever they give a value, with no wider search. All are on r²SCAN+rVV10's lattice. HSE06+D3(BJ) (510 eV) gives single points on r²SCAN+rVV10's structures. In the DFT code each final energy had a search for lower electronic states with collinear spins, which doesn't try every magnetic order. There is no spin–orbit, zero-point or thermal term, and no vibrations were calculated. The free atom is in each method's lowest state, which needn't be the real atom's.", "search": "The learned potentials PET-MAD-S v1.6.0 and PET-OMat-S v1.0.0 (with D3) and a third one relaxed 350 random, grown and altered starts, and any that split or came within 4.3 Å of its periodic image was dropped. r²SCAN+rVV10 at 450 eV on a 1×1 k-mesh shifted off Γ began to relax 17 of their low structures, and went on with 7, of which 2 had the full settings. A potential also chose some of the relaxations' steps, but every structure here ends on DFT's own forces (at most 0.06 eV/Å, or 0.08 in the other relaxed methods).", "definitions": "A cluster is heaped if an atom sits on top of others, or stands over 1.2 Å above one and clearly further from the slab, so an upright one counts. Any other is called flat, and can be tilted, puckered or even three-dimensional. Either may be a saddle. One under which a bond of the slab has parted counts apart, as reacted. Reactions, alloying and defects weren't searched for. But for their difference, the energies are of the lower of flat and heaped, and a positive binding is a gain.", "known_errors": "This method missed our own marks against measurements. In r²SCAN+rVV10, dimers' binding on metals had a median error of 47% (0.09 eV; always guessing the measured median gives 34%), too strong in 6 of 14, with the right sign in 10 of 11 changes over 0.1 eV. Lone atoms' binding, nearly all on metals, had a median error of 26% (0.53 eV; always guessing the measured median gives 15%), too strong in 21 of 26, with the right sign in 48 of 62 changes over 0.1 eV. Whether the flat cluster of six is the lower gave the observed wetting in 50 of 59 pairs, and wrongly said 'wets' in 9 and 'does not wet' in 0, while guessing that metals alone are wetted gets 50. No nitride, silica or passivated face was among these. A search of twice the effort from another seed, on 25 random pairs of this sort, ended over 0.1 eV lower for 8 of 129 structures and as much higher for 1 (by at most 1.2 eV, or 11% of that one's binding against free atoms). It found 6 forms that the first hadn't, and missed 3. With a denser mesh (and a metal one layer thicker) or a wider sheet, the binding per atom of 12 clusters of four against free atoms moved by at most 0.09 eV (2%). Heaped less flat moved by at most 0.11 eV (10% of its mean size), but for one case whose new search missed the lowest heap, by 2.0 eV.", "doubts": ["Some of these results are doubtful; see the notes after them."], "energies_eV": {"binding per atom, against lone adatoms": {"r²SCAN+rVV10": 0.9, "PBEsol": 0.82, "rev-vdW-DF2": 0.8, "HSE06+D3(BJ)": 0.72}, "binding of the last atom, against a lone adatom": {"r²SCAN+rVV10": 1.81, "PBEsol": 1.64, "rev-vdW-DF2": 1.59, "HSE06+D3(BJ)": 1.44}, "energy per atom over the bulk metal": {"r²SCAN+rVV10": 3.27, "PBEsol": 3.56, "rev-vdW-DF2": 3.41}, "binding per atom, against free atoms": {"r²SCAN+rVV10": 3.4, "PBEsol": 4.21, "rev-vdW-DF2": 3.75, "HSE06+D3(BJ)": 2.94}}, "agreement_on_the_sign": {"binding per atom, against lone adatoms": "all 4 methods agree"}, "forms_not_found": {"heaped": "Of the heaped structures that r²SCAN+rVV10 followed, 6 became flat."}, "structures_in_r²SCAN+rVV10": {"surface_cell_ang": [[11.87, 0.0], [-4.94, 11.03]], "flat": {"shape": "a line", "raised_atoms": 0, "distances_between_neighbours_ang": [2.37], "each_atom's_nearest_in_the_slab_ang": ["O 2.01, O 2.25", "O 2.02"], "heights_over_the_clean_slab's_highest_atom_but_H_ang": [0.53, 0.7], "largest_move_of_a_slab_atom_but_H_ang": 0.36, "bader_charge_e": 0.19, "atoms'_Hirshfeld_moments_muB": [0.9, 1.1], "moment_of_the_cell_muB": 2.0, "highest_filled_and_lowest_empty_level_on_the_mesh_from_the_vacuum_eV": [-4.25, -3.27], "binding_within_the_cluster_lifted_off_and_frozen_eV": 2.66, "binding_of_that_frozen_cluster_to_the_slab_eV": 4.13, "distance_to_its_periodic_image_ang": 10.1, "atoms_from_its_middle_ang": ["Ru 0.07 1.18 -0.08", "Ru -0.07 -1.18 0.08"], "nearest_slab_atoms_ang": ["O 0.03 1.14 -2.10", "O -0.72 -1.26 -1.83", "O 0.18 3.37 -0.58", "O -0.38 -3.57 -0.57", "Hf 1.35 -0.67 -2.00", "Hf -1.97 0.52 -1.73", "Hf 1.42 2.76 -2.11", "Hf -2.03 -2.92 -1.53", "O -2.53 2.67 -1.15", "O -3.13 -1.07 -1.07"]}}, "states_in_HSE06+D3(BJ)": {"flat": {"moment_of_the_cell_muB": 2.0, "highest_filled_and_lowest_empty_level_on_the_mesh_from_the_vacuum_eV": [-4.7, -2.77]}, "clean slab": {"band_edges_from_the_vacuum_on_a_2x2_mesh_through_Gamma_eV": [-7.52, -1.91]}}, "lone_adatom": {"binding_against_the_free_atom_eV": {"r²SCAN+rVV10": 2.49, "PBEsol": 3.39, "rev-vdW-DF2": 2.95, "HSE06+D3(BJ)": 2.22}, "in_r²SCAN+rVV10": {"each_atom's_nearest_in_the_slab_ang": ["O 2.03, O 2.08"], "heights_over_the_clean_slab's_highest_atom_but_H_ang": [0.27], "largest_move_of_a_slab_atom_but_H_ang": 0.63, "bader_charge_e": 0.13, "atoms'_Hirshfeld_moments_muB": [0.0], "moment_of_the_cell_muB": 0.0, "highest_filled_and_lowest_empty_level_on_the_mesh_from_the_vacuum_eV": [-4.64, -2.87]}}, "free_atom's_unpaired_electrons": {"r²SCAN+rVV10": 4.0, "PBEsol": 4.0, "rev-vdW-DF2": 4.0, "HSE06+D3(BJ)": 4.0}, "bulk_metal_cohesive_energy_eV": {"r²SCAN+rVV10": 6.67, "PBEsol": 7.77, "rev-vdW-DF2": 7.16}, "clean_slab_in_r²SCAN+rVV10": {"band_edges_from_the_vacuum_on_a_2x2_mesh_through_Gamma_eV": [-6.84, -2.35]}, "notes_on_the_results": {"doubts": ["With 1 Ru a reacted structure lies lower in r²SCAN+rVV10, so the intact ones that the energies use are only metastable.", "The program questioned the state or energy of the lone adatom in HSE06+D3(BJ) (dispersion_reference_change) and the flat cluster in HSE06+D3(BJ) (dispersion_reference_change)."]}, "run_times": ["relaxations with a learned potential, and not DFT, 5 runs (109 to 110 atoms): 1 to 18 s each on one shared H100.", "search for a cluster's structures on the learned potential PET-MAD-S v1.6.0, 2 runs (109 to 110 atoms): 355 to 559 s each on 8 vCPUs (AMD EPYC, Intel Xeon).", "search for a cluster's structures on the learned potential PET-OMat-S v1.0.0, 2 runs (109 to 110 atoms): 235 to 620 s each on 8 vCPUs (AMD EPYC).", "r²SCAN+rVV10 points of a first look at a cluster, in the DFT code, 11 runs (109 to 110 atoms): 213 to 489 s each on 8 vCPUs (AMD EPYC).", "r²SCAN+rVV10 points of a first look at a cluster (first steps chosen on PET-MAD-S v1.6.0, corrected to them), in the DFT code, 9 runs (109 to 110 atoms): 237 to 793 s each on 8 vCPUs (AMD EPYC).", "r²SCAN+rVV10 points of a first look at a cluster (first steps chosen on PET-OMat-S v1.0.0, corrected to them), in the DFT code, 9 runs (109 to 110 atoms): 228 to 1,113 s each on 8 vCPUs (AMD EPYC).", "r²SCAN+rVV10 points that relax a cluster (first steps chosen on PET-OMat-S v1.0.0, corrected to them), in the DFT code, 7 runs (109 to 110 atoms): 66 to 1,816 s each on 8 vCPUs (AMD EPYC).", "r²SCAN+rVV10 points that relax a cluster, in the DFT code (110 atoms): 155 s on 8 vCPUs (AMD EPYC).", "r²SCAN+rVV10 points that relax a cluster (first steps chosen on PET-MAD-S v1.6.0, corrected to them), in the DFT code, 3 runs (109 to 110 atoms): 88 to 256 s each on 8 vCPUs (AMD EPYC).", "r²SCAN+rVV10 points that relax a cluster, with the search for lower states (first steps chosen on PET-OMat-S v1.0.0, corrected to them), in the DFT code, 4 runs (109 to 110 atoms): 626 to 2,811 s each on 16 vCPUs (AMD EPYC).", "PBEsol points that relax a cluster, with the search for lower states (first steps chosen on PET-OMat-S v1.0.0, corrected to them), in the DFT code, 2 runs (109 to 110 atoms): 418 to 577 s each on 16 vCPUs (AMD EPYC).", "rev-vdW-DF2 points that relax a cluster, with the search for lower states (first steps chosen on PET-OMat-S v1.0.0, corrected to them), in the DFT code, 2 runs (109 to 110 atoms): 315 to 609 s each on 16 vCPUs (AMD EPYC).", "HSE06+D3(BJ) single point of a cluster on its slab, with the search for lower states, in the DFT code, 2 runs (109 to 110 atoms): 209 to 229 s each on one H200.", "r²SCAN+rVV10 single points of a cluster lifted off its slab, with the search for lower states, in the DFT code (2 atoms): 82 s on 8 vCPUs (AMD EPYC).", "r²SCAN+rVV10 relaxation of a clean slab (108 atoms): 353 s on 16 vCPUs (AMD EPYC).", "test of whether clusters break a slab's bonds, on the learned potential PET-MAD-S v1.6.0 (112 atoms): 235 s on 4 vCPUs (AMD EPYC).", "test of whether clusters break a slab's bonds, on the learned potential PET-OMat-S v1.0.0 (112 atoms): 233 s on 4 vCPUs (AMD EPYC).", "drawing of a cluster's random starts, 14 runs (109 to 114 atoms): 1 to 3 s each on 4 vCPUs (AMD EPYC).", "r²SCAN+rVV10 points that relax a cluster, with the search for lower states (first steps chosen on PET-MAD-S v1.6.0, corrected to them), in the DFT code (109 atoms): 2,935 s on 16 vCPUs (AMD EPYC).", "PBEsol relaxation of a clean slab, 2 runs (108 atoms): 50 to 159 s each on 16 vCPUs (AMD EPYC).", "rev-vdW-DF2 relaxation of a clean slab, 2 runs (108 atoms): 60 to 187 s each on 16 vCPUs (AMD EPYC).", "r²SCAN+rVV10 single point of a clean slab, with the search for lower states, in the DFT code (108 atoms): 292 s on 16 vCPUs (AMD EPYC).", "r²SCAN+rVV10 states of a free atom in the DFT code (1 atoms): 60 s on 8 vCPUs (AMD EPYC).", "r²SCAN+rVV10 relaxation of a bulk metal in the DFT code (2 atoms): 21 s on 8 vCPUs (AMD EPYC).", "r²SCAN+rVV10 single point of a clean slab, for its band edges, in the DFT code (108 atoms): 10 s on one H200.", "PBEsol single point of a clean slab, with the search for lower states, in the DFT code (108 atoms): 125 s on 16 vCPUs (AMD EPYC).", "PBEsol states of a free atom in the DFT code (1 atoms): 14 s on 8 vCPUs (AMD EPYC).", "PBEsol relaxation of a bulk metal in the DFT code (2 atoms): 10 s on 8 vCPUs (AMD EPYC).", "rev-vdW-DF2 single point of a clean slab, with the search for lower states, in the DFT code (108 atoms): 132 s on 16 vCPUs (AMD EPYC).", "rev-vdW-DF2 states of a free atom in the DFT code (1 atoms): 30 s on 8 vCPUs (AMD EPYC).", "rev-vdW-DF2 relaxation of a bulk metal in the DFT code (2 atoms): 11 s on 8 vCPUs (AMD EPYC).", "HSE06+D3(BJ) single point of a clean slab, with the search for lower states, in the DFT code (108 atoms): 84 s on one H200.", "HSE06+D3(BJ) states of a free atom in the DFT code (1 atoms): 48 s on 8 vCPUs (AMD EPYC).", "HSE06+D3(BJ) single point of a clean slab, for its band edges, in the DFT code (108 atoms): 15 s on one H200."]}